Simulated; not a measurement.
{"formula": "BaF3", "space_group": "P2_1/m", "property": "band gap", "method": {"name": "HSE06, without phonons or spin–orbit coupling", "program": "dft", "known_error": "We have no test on such magnets, and in our tests on 44 magnetic insulators of 3d metals HSE06 missed the measured gap by 0.7 eV on average."}, "notes": ["The least direct gap is taken within one spin.", "HSE06's band edges were sought on its k-mesh, at points where the ground state's bands lie at or near their edges, and where its own levels pointed to a narrower gap. So a place that symmetry doesn't fix is usually taken from those bands, and is only rough.", "Coordinates of k are in the reciprocal axes of the conventional cell.", "The remaining notes are on the crystal's structure and ground state.", "r²SCAN can choose the wrong magnetic order, or give one to a crystal that really has none."], "caution": "The crystal's structure or ground state is in some doubt; see the notes after the results.", "structure": {"cell": {"a": 4.268, "b": 4.587, "c": 6.332, "beta": 95.57}, "sites": [["Ba", "2e", 0.2436, 0.25, 0.2671], ["F", "2e", 0.299, 0.25, 0.7881], ["F", "2e", 0.707, 0.25, 0.9693], ["F", "2e", 0.7734, 0.25, 0.5063]], "relaxed_in": "r²SCAN", "starting_structure": "a guess, made by putting other elements into another crystal's structure, and relaxing or resizing it with learned potentials"}, "values": {"band_gap_eV": 3.36, "gap_type": "indirect", "valence_top_at": "near k = (0.2, 0, 0.3)", "conduction_bottom_at": "zone-boundary point k = (0.5, 0, −0.5)", "least_direct_gap_eV": 3.42, "least_direct_gap_at": "zone-boundary point k = (0.5, 0, −0.5)", "sizes_of_the_largest_moments_within_atomic_spheres_μB": {"F": 0.59}}, "ground_state": {"method": "r²SCAN", "program": "dft", "energy_above_hull_meV_per_atom": 6, "band_gap_eV": 1.63, "magnetic_order": "ferromagnetic", "kind_of_order_is_decided_in_this_method": false}, "notes_on_the_results": {"notes": ["Both edges belong to the minority spin.", "The remaining notes are on the crystal's structure and ground state.", "The crystal's relaxation moved far from the starting structure.", "The magnetic order is undecided, since the lowest states are too close to rank with confidence.", "The gap depends on the order: in r²SCAN and on the same k-points, another state, with opposed spins and no net moment, has a gap that is 0.11 eV wider."]}, "run_times": {"this_property": ["HSE06 single point with band energies (8 atoms, 60 k-points, bands at 10 k-points, spin-polarised): 20 s on 16 vCPUs (AMD EPYC)."]}}